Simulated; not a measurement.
{"property": "segregation of a dopant, solute or vacancy to a planar fault", "host": "RhAl", "host_structure": "B2", "fault": "antiphase boundary on (1 1 0), with a shift of 1/2[1 -1 1]", "guest": "Co on a site of Al", "series": ["Guests on sites of Al at the antiphase boundary on (1 1 0), with a shift of 1/2[1 -1 1] in B2 RhAl"], "definition": "A segregation energy is that of the cell with the guest at a site, less that with it at the reference, 11.6 Å from the fault's middle. A negative one means that the fault binds the guest. As the clean fault relaxed, its two sides moved 0.8 Å sideways from the ideal structure's.", "method": "r²SCAN, with plane waves and PAW, in a fixed periodic cell of 132 sites, in which the faults lie 23 Å apart and the guest 8.4 Å from its images. The learned potential PET-MAD, which knows no charge, relaxed 15 starts, with the guest or its neighbours pushed off each site. r²SCAN relaxed every atom, from each ideal site, keeping each start's symmetry. The plane waves faded out smoothly about a cutoff of 510 eV, with Gaussian smearing of 0.2 eV, and energies are taken to zero width. It was relaxed on 3×3×1 k-points, and its energy is on 9×8×2. The DFT code's search for lower electronic states ran on each final structure, on the coarser mesh, and included magnetic ones. PBEsol and RPBE repeated the main sites as single points on r²SCAN's structures, at 390 and 390 eV. The structures were scaled by 0.998 for PBEsol and 1.014 for RPBE, which brings the pure host to that functional's own volume. There is no spin–orbit coupling, and no vibration or temperature. Neighbours are listed out to 3.15 Å, or to 1.22 times the nearest one's distance if that is more.", "known_errors": "These segregation energies haven't been checked against measurements. Wider or longer cells, or denser k-meshes, moved the energies of ten substitutional solutes in nonmagnetic elemental metals by 0.005 eV (5%) on average, and at most by 0.02. Larger cells weren't tried in compounds. A search with three times the starts and no symmetry changed one of 13 cases drawn at random, none of them an interstitial, by over 0.01 eV. That was Ni in TiN, by 0.06, which can leave its site in several directions. A metal's expansion is an estimate, corrected by the finer mesh's stress and a guessed stiffness, and can differ by 0.05 Å from its relaxed structure's.", "doubts": ["Some of these results are doubtful; see the notes after them."], "segregation_energy_on_the_site_nearest_the_fault's_middle_eV": {"r2SCAN": 0.331, "PBEsol": 0.201, "RPBE": 0.238}, "agreement": "The methods agree on the sign. They span 0.13, or 51% of their mean size.", "lowest_site_near_the_fault": {"height_ang": 5.31, "segregation_energy_eV": {"r2SCAN": 0.217, "PBEsol": 0.195, "RPBE": 0.207}}, "sites": [{"height_ang": 1.07, "segregation_energy_eV": {"r2SCAN": 0.331, "PBEsol": 0.201, "RPBE": 0.238}, "r2SCAN": {"without_the_guest": {"neighbours_ang": "1 Rh at 2.560, 2 Rh at 2.568, 2 Rh at 2.594, 2 Rh at 2.648, 2 Al at 2.847, 1 Al at 2.946, 2 Al at 2.979, 1 Al at 3.026", "bader_charge_e": 2.0}, "neighbours_ang": "3 Rh at 2.570, 2 Rh at 2.603, 2 Rh at 2.684, 2 Al at 2.779, 2 Al at 2.965, 1 Al at 2.969, 1 Al at 3.035", "move_off_the_site_ang": 0.04, "bader_charge_e": 0.35, "moment_muB": 2.16, "segregation_on_the_coarser_mesh_eV": 0.287}}, {"height_ang": 3.18, "segregation_energy_eV": {"r2SCAN": 0.292, "PBEsol": 0.214, "RPBE": 0.271}, "r2SCAN": {"without_the_guest": {"neighbours_ang": "2 Rh at 2.518, 4 Rh at 2.580, 2 Rh at 2.621, 1 Al at 2.946, 2 Al at 2.979, 1 Al at 2.987, 1 Al at 3.003, 1 Al at 3.026", "bader_charge_e": 2.14}, "neighbours_ang": "2 Rh at 2.538, 2 Rh at 2.588, 2 Rh at 2.595, 2 Rh at 2.622, 1 Al at 2.942, 1 Al at 2.958, 2 Al at 2.969, 1 Al at 2.978, 1 Al at 3.027", "move_off_the_site_ang": 0.01, "bader_charge_e": 0.45, "moment_muB": 2.16, "segregation_on_the_coarser_mesh_eV": 0.249}}, {"height_ang": 5.31, "segregation_energy_eV": {"r2SCAN": 0.217, "PBEsol": 0.195, "RPBE": 0.207}, "r2SCAN": {"without_the_guest": {"neighbours_ang": "2 Rh at 2.539, 4 Rh at 2.580, 2 Rh at 2.595, 3 Al at 2.979, 2 Al at 2.986, 1 Al at 3.003", "bader_charge_e": 2.15}, "neighbours_ang": "2 Rh at 2.569, 4 Rh at 2.596, 2 Rh at 2.602, 1 Al at 2.947, 1 Al at 2.955, 2 Al at 2.962, 1 Al at 2.983, 1 Al at 3.001", "move_off_the_site_ang": 0.02, "bader_charge_e": 0.44, "moment_muB": 2.11, "segregation_on_the_coarser_mesh_eV": 0.181}}, {"height_ang": 9.53, "segregation_energy_eV": {"r2SCAN": 0.02}, "r2SCAN": {"without_the_guest": {"neighbours_ang": "2 Rh at 2.570, 6 Rh at 2.580, 5 Al at 2.979, 1 Al at 2.984", "bader_charge_e": 2.15}, "neighbours_ang": "2 Rh at 2.594, 6 Rh at 2.600, 4 Al at 2.958, 2 Al at 2.965", "move_off_the_site_ang": 0.0, "bader_charge_e": 0.43, "moment_muB": 2.07, "segregation_on_the_coarser_mesh_eV": 0.012}}, {"height_ang": 11.64, "role": "the reference", "stands_at_eV": 0.0, "r2SCAN": {"without_the_guest": {"neighbours_ang": "8 Rh at 2.579, 6 Al at 2.979", "bader_charge_e": 2.15}, "neighbours_ang": "8 Rh at 2.600, 6 Al at 2.959", "move_off_the_site_ang": 0.0, "bader_charge_e": 0.43, "moment_muB": 2.07}}], "relaxation_volume_at_the_reference_from_the_cell's_pressure_r2SCAN_ang3": -0.4, "clean_fault_r2SCAN": {"energy_mJ_per_m2": 744, "expansion_along_the_normal_ang": 0.2, "volume_for_each_site_ang3": 13.33}, "perfect_crystal_r2SCAN": {"space_group": "Pm-3m (221)", "unstrained_cell_to_which_the_indices_refer": {"a_ang": 2.979, "b_ang": 2.979, "c_ang": 2.979, "alpha": 90.0, "beta": 90.0, "gamma": 90.0}, "bulk_modulus_at_fixed_shape_and_sites_GPa": 213}, "structures_r2SCAN": {"about": "The atoms are those nearest the guest, in Å from it, with z along the fault's normal.", "cell_ang": [[0.0, 8.425, 0.0], [-8.936, 0.0, 0.0], [-1.489, 0.828, 23.366]], "at_a_height_of_1.07_ang": ["Co 0.000 0.000 0.000", "Rh 1.496 -2.083 0.130", "Rh -1.496 -2.084 0.131", "Rh 0.001 1.162 -2.295", "Rh 1.482 2.138 0.108", "Rh -1.481 2.138 0.108", "Rh 1.496 -0.047 2.227", "Rh -1.495 -0.047 2.229", "Al 1.479 -0.939 -2.158", "Al -1.479 -0.939 -2.158", "Al 0.000 2.045 2.144", "Al -2.966 0.018 0.042", "Al 2.969 0.018 0.042", "Al 0.000 -2.138 2.154", "Rh 0.001 -3.069 -2.267", "Rh -2.972 1.141 -2.264", "Rh 2.976 1.141 -2.264", "Al 0.001 -4.194 0.037", "Al 1.495 3.270 -2.188", "Al -2.973 2.063 2.148", "Al -1.494 3.270 -2.187", "Al 2.974 2.064 2.148", "Al 2.980 -2.151 2.156", "Al -2.980 -2.151 2.156", "Al 0.001 -0.055 4.277", "Rh 0.000 -0.891 -4.371", "Al -1.493 1.212 -4.304", "Al 1.494 1.212 -4.304"], "at_the_reference": ["Co 0.000 0.000 0.000", "Rh 1.500 0.000 2.121", "Rh -1.500 0.000 -2.121", "Rh -1.501 0.000 2.123", "Rh 1.501 0.000 -2.123", "Rh 1.500 -2.125 0.000", "Rh 1.500 2.125 0.000", "Rh -1.500 -2.125 0.000", "Rh -1.500 2.125 0.000", "Al 2.958 0.000 0.000", "Al -2.958 0.000 0.000", "Al 0.000 -2.092 -2.094", "Al 0.000 2.092 2.094", "Al 0.000 -2.093 2.094", "Al 0.000 2.093 -2.094", "Al 2.976 -2.107 2.105", "Al 2.976 -2.105 -2.105", "Al 2.976 2.106 2.105", "Al 2.976 2.106 -2.105", "Al -2.976 -2.106 2.105", "Al -2.976 -2.106 -2.105", "Al -2.976 2.105 2.105", "Al -2.976 2.107 -2.105", "Al 0.000 4.213 0.000", "Al -0.001 -0.002 4.217", "Al 0.001 0.002 -4.217"]}, "notes_on_the_results": {"doubts": ["In RPBE the DFT code warned of changed_orbitals."]}, "run_times": ["r²SCAN relaxation of the perfect crystal, in the DFT code (2 atoms): 13 s on 8 vCPUs (AMD EPYC).", "a search of a boundary's structures on the learned potential PET-MAD (22 atoms): 45 s on 16 vCPUs (AMD EPYC).", "r²SCAN relaxation of a fault, with single points of it and of the perfect crystal, in the DFT code (22 atoms): 514 s on 16 vCPUs (AMD EPYC).", "a search of a guest's sites and forms on the learned potential PET-MAD (132 atoms): 32 s on 16 vCPUs (Intel Xeon).", "r²SCAN runs of the wide cell without a guest, in the DFT code, 2 runs (132 atoms): 329 to 504 s each on 16 vCPUs (AMD EPYC, AMD EPYC 9755).", "r²SCAN relaxation and single point of a guest at one site, in the DFT code, 5 runs (132 atoms): 100 to 121 s each on one H100.", "PBEsol search for the perfect crystal's volume, in the DFT code (2 atoms): 5 s on 8 vCPUs (AMD EPYC).", "PBEsol single points on r²SCAN's structures, in the DFT code (132 atoms): 937 s on 16 vCPUs (Intel Xeon).", "PBEsol single points on r²SCAN's structures, in the DFT code, 3 runs (132 atoms): 34 to 35 s each on one H100.", "RPBE search for the perfect crystal's volume, in the DFT code (2 atoms): 7 s on 8 vCPUs (AMD EPYC).", "RPBE single points on r²SCAN's structures, in the DFT code (132 atoms): 744 s on 16 vCPUs (AMD EPYC).", "RPBE single points on r²SCAN's structures, in the DFT code, 3 runs (132 atoms): 58 to 69 s each on one H100."]}